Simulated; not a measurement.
{"series": "Adsorption of H2O2 on Si(111)", "what_changes": "how the surface is ended", "about": "These values are gathered from the members' own records, and the series may have further members that aren't given here. A pair of members is compared in the methods that have both. The methods disagree on it if two put it in opposite orders, each by more than any stated margin, and it's otherwise too close to tell if one is within that margin. Signs are counted likewise. A percentage is null where the mean size is within the margin. Agreement between methods doesn't show that they're right.", "quantities": [{"quantity": "adsorption energy, in eV", "methods_and_checks": ["Plane-wave PAW DFT, with one adsorbate in a periodic slab's cell. A learned potential proposed the poses, r²SCAN+rVV10 relaxed the best, and the other functionals took its lowest structure, which they relaxed again on metals and left as it was elsewhere, so another form may be lower in them. Each value is for the lowest structure found in which the adsorbate stays whole, counted from the clean slab and the free adsorbate, and is negative for binding. A member that reacted in every start, or in effect in its lowest structure, is missing. Reactions weren't searched for and no barrier was calculated, so a member with no remark on a lower product may be only metastable too. Members can also differ in their cell, as each one's coverage shows, and unlike surfaces in their slab's thickness and in how fully they're ended."], "members": [{"member": "Si(111), with one CH₃ on each top Si atom", "note": "0.9 per nm²; no bond to the surface; the search also met a lower product of a reaction, at -4.47 eV in r²SCAN+rVV10; its class is unchecked against measurements", "r²SCAN+rVV10": -0.21, "rev-vdW-DF2": -0.17, "RPBE-D3": -0.16, "HSE06-D3": -0.17, "ωB97M-V": -0.19}, {"member": "Si(111), with one Cl on each top Si atom", "note": "0.9 per nm²; no bond to the surface; the search also met a lower product of a reaction, at -4.42 eV in r²SCAN+rVV10; its class is unchecked against measurements", "r²SCAN+rVV10": -0.21, "rev-vdW-DF2": -0.16, "RPBE-D3": -0.16, "HSE06-D3": -0.16, "ωB97M-V": -0.19}, {"member": "Si(111), with one H on each top Si atom", "note": "0.9 per nm²; no bond to the surface; the search also met a lower product of a reaction, at -4.33 eV in r²SCAN+rVV10; its class is unchecked against measurements", "r²SCAN+rVV10": -0.2, "rev-vdW-DF2": -0.17, "RPBE-D3": -0.13, "HSE06-D3": -0.17, "ωB97M-V": -0.2}], "agreement": {"margin": 0.05, "all methods": {"on_each_member's_sign": {"agree": 3, "disagree": 0}, "on_each_pair's_order": {"agree": 0, "disagree": 0, "too_close_to_tell": 3}}, "rev-vdW-DF2 against r²SCAN+rVV10": {"on_each_member's_sign": {"agree": 3, "disagree": 0}, "on_each_pair's_order": {"agree": 0, "disagree": 0, "too_close_to_tell": 3}, "mean_difference": 0.04, "mean_absolute_difference_as_percent_of_the_mean_size": 19.4, "mean_absolute_difference_in_changes_between_members_as_percent_of_their_mean_size": null}, "RPBE-D3 against r²SCAN+rVV10": {"on_each_member's_sign": {"agree": 3, "disagree": 0}, "on_each_pair's_order": {"agree": 0, "disagree": 0, "too_close_to_tell": 3}, "mean_difference": 0.0567, "mean_absolute_difference_as_percent_of_the_mean_size": 27.4, "mean_absolute_difference_in_changes_between_members_as_percent_of_their_mean_size": null}, "HSE06-D3 against r²SCAN+rVV10": {"on_each_member's_sign": {"agree": 3, "disagree": 0}, "on_each_pair's_order": {"agree": 0, "disagree": 0, "too_close_to_tell": 3}, "mean_difference": 0.04, "mean_absolute_difference_as_percent_of_the_mean_size": 19.4, "mean_absolute_difference_in_changes_between_members_as_percent_of_their_mean_size": null}, "ωB97M-V against r²SCAN+rVV10": {"on_each_member's_sign": {"agree": 3, "disagree": 0}, "on_each_pair's_order": {"agree": 0, "disagree": 0, "too_close_to_tell": 3}, "mean_difference": 0.0133, "mean_absolute_difference_as_percent_of_the_mean_size": 6.5, "mean_absolute_difference_in_changes_between_members_as_percent_of_their_mean_size": null}}}]}